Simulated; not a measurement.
{"film": "amorphous In–Ga–Zn oxide (In:Ga:Zn = 1:1:2)", "defect": "one added F", "method": "Plane-wave PAW DFT in our DFT code, at the one k-point (¼, ¼, ¼) and at the film's own fixed lattice. r²SCAN found the structures, with the middle of a smooth cutoff at 330 eV in the searches and then at 540 eV. HSE06, DD-PBE0 and HISS are single points at those structures, at 510 eV. DD-PBE0 has 1/ε∞ = 0.28 of exact exchange, by the film's calculated ε∞, and HISS is a double range-separated hybrid. An even number of electrons was relaxed without spin, and then tested for a lower magnetic state in r²SCAN, but not in the hybrids. \"HSE06, relaxed\" is no single point, but has each structure converged again in HSE06. At each charge DFT relaxed starting structures about the site. Where a first round of those gave a form of the wanted sort, with an even number of electrons, a learned potential proposed more. The lowest form of that sort was taken, which needn't be the lowest in the cell. Where hops were searched, it then settled, step by step, into any lower minimum that it reaches with its charge kept, either over less than 0.2 eV or, if that minimum is no hop away, by a way no higher than its lowest hop. The film wasn't annealed about it. Only the ion F⁻ was searched, between the film's atoms or in the place of an O that it pushes out. The first starts lay within about 3.5 Å of the chosen O, and were followed wherever they relaxed to. A hop moves the defect by over 1.5 Å, or changes which anions are bonded to each other. It keeps its charge all the way, and in r²SCAN has a barrier back of at least 0.15 eV. Ways on which the charge leaves for a band weren't aimed at, and don't count. A move of under 2.5 Å counts only if the ion both loses a metal and gains one. Changing places with an O was hardly searched. A hop may only cross the void that it's in, and leaving that can take several times as much, so the lowest doesn't show how mobile it is. A hop's barrier is r²SCAN's highest saddle over the start, with no zero-point energy or correction for images. Where it has several, those within 0.1 eV of that one were tested too, and some lower ones, as where its prefactor is large. Its rate adds the waiting time over any of them that lengthens the wait by a quarter or more in some method. An untested one may still be the slowest. A rate is along that one way, and counts no time in any minimum but the start. A hop's end may fall further. A single hop may be undone, so these aren't the activation energies of diffusion. Rates are from harmonic transition-state theory with quantum modes and no thermal expansion, times Skodje and Truhlar's tunnelling factor for a parabolic barrier. A prefactor is one saddle's rate divided by exp(−barrier/kT), so it includes the zero-point energy, which the barrier leaves out. Every method's rate has r²SCAN's prefactor, in which any other mode within 15 cm⁻¹ of zero counts as 15. A hop is a site's lowest of its sort in r²SCAN, even where the defect would sooner ionise. A site has no value where none of that sort was converged, and may have none where its search suggests a lower one, so those that have one needn't be typical. Nor has it one in a method in which the hop is shallow, with a filled level at its start or a counted saddle over the conduction edge or within 0.3 eV of it. Of a site's hops that end with the same sort of bonds among anions, only the lowest counts, and none does where a lower way was left unjoined. Two sites that lead to one form and hop count once. Each quantity is over the sites that have it in all the methods shown, if there are at least four, and a method that lacks over a fifth of its sites isn't shown. Any groups are by the metals about the defect's anion at the start.", "film's_making": "The film is modelled by 8 cubic, periodic and stoichiometric cells of 162 atoms, with no surface and no hydrogen of their own. A learned potential cooled each from a melt, at 30 K/ps from 1,900 to 700 K, at no pressure. Most compositions were cooled more slowly, but those like this one then tend to crystallise. r²SCAN relaxed the cells to zero pressure, though a cube keeps a shear stress of about 1 GPa, and aged them: it put a vacancy (neutral, and +2) or a proton at each O, or a hydride beside each metal atom, relaxed, undid that and relaxed again, and kept any form that was over 0.04 eV lower with no O–O or metal–metal bond. A wider search can still find lower ones. A sputtered or ALD film isn't made so, and its structure may differ.", "known_errors": {"hops": "At 14 sites of seven such defects in two compositions, r²SCAN's search was repeated with about twice the starts and paths. Two, of F and Cl in an O's place, found lower starts and hadn't ended. Of the others' 14 lowest barriers, eight stayed within 0.05 eV, and six fell, by 3 to 23%, so a lower hop is often missed. Converged again in cells four times as large, in r²SCAN at the lower cutoff, 13 barriers moved by 0.06 eV (root mean square; 4% of their mean), and one of them by about 20%. Another, which moves 26 atoms, didn't converge there. At the same structures, 94 r²SCAN barriers, none of them O₂'s, differed in VASP by 0.05 eV (root mean square; 4% of their mean), and the oxide ion's by 9%. Against the RPA at the same structures, 131 barriers of F, Cl, N₂ and the oxide ion differed by 8% in r²SCAN, 4% in HSE06, 5% in DD-PBE0 and 14% in HISS (root mean squares, over their mean of 1.3 eV). These defects' prefactors weren't tested, and nor was the harmonic approximation."}, "lab_check": {"hops": "We know of no measured barrier or rate that is surely this defect's, so these values are unchecked."}, "density_g/cm³": 5.67, "sites": "16 in 8 cells, each an O that was chosen at random, apart from its cell's others", "of_which_are_in_a_lower_form_of_their_cell,_to_which_the_defect_led,_and_needn't_be_typical": 1, "sites_at_which_a_hop_was_found,_by_charge": {"−1": 16}, "the barrier of the lowest hop found at charge −1 (F moves to another place), in eV": {"sites": 13, "mean": {"r²SCAN": 1.08, "HSE06": 1.09, "DD-PBE0": 1.1, "HISS": 1.11, "HSE06, relaxed": 1.09}, "standard_deviation": {"r²SCAN": 0.33, "HSE06": 0.36, "DD-PBE0": 0.36, "HISS": 0.4, "HSE06, relaxed": 0.36}, "least": {"r²SCAN": 0.52, "HSE06": 0.51, "DD-PBE0": 0.52, "HISS": 0.46, "HSE06, relaxed": 0.49}, "most": {"r²SCAN": 1.61, "HSE06": 1.71, "DD-PBE0": 1.74, "HISS": 1.86, "HSE06, relaxed": 1.72}}, "log10 of the rate per second of the lowest hop found at charge −1 (F moves to another place), at 100 °C": {"sites": 13, "mean": {"r²SCAN": -1.9, "HSE06": -2.1, "DD-PBE0": -2.2, "HISS": -2.4, "HSE06, relaxed": -2.1}, "standard_deviation": {"r²SCAN": 4.3, "HSE06": 4.7, "DD-PBE0": 4.7, "HISS": 5.2, "HSE06, relaxed": 4.7}}, "log10 of the rate per second of the lowest hop found at charge −1 (F moves to another place), at 250 °C": {"sites": 13, "mean": {"r²SCAN": 2.3, "HSE06": 2.2, "DD-PBE0": 2.1, "HISS": 2.0, "HSE06, relaxed": 2.2}, "standard_deviation": {"r²SCAN": 3.0, "HSE06": 3.3, "DD-PBE0": 3.3, "HISS": 3.6, "HSE06, relaxed": 3.3}}, "log10 of the rate per second of the lowest hop found at charge −1 (F moves to another place), at 400 °C": {"sites": 13, "mean": {"r²SCAN": 4.6, "HSE06": 4.5, "DD-PBE0": 4.5, "HISS": 4.4, "HSE06, relaxed": 4.5}, "standard_deviation": {"r²SCAN": 2.3, "HSE06": 2.6, "DD-PBE0": 2.6, "HISS": 2.8, "HSE06, relaxed": 2.6}}}